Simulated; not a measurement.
{"material": "P4/mmm NbRu(111) on P4/nmm ThOTe(001)", "family": "metals on semiconductors and insulators", "design": {"substrate": "ThOTe", "film": "NbRu", "fit": 1}, "method": "One abrupt interface between two stoichiometric slabs in vacuum, at 0 K, with the film strained to the substrate. Indices are on the axes of each space group's standard setting. Each crystal was relaxed beforehand in r²SCAN+rVV10 in VASP. The learned potential PET-MAD ranked its faces and endings, and with D3 chose the arrangement, and but for magnetic metals and some other magnets set the film's thinning and inner displacements and each slab's far face, which DFT holds as they are. r²SCAN+rVV10 in our DFT code (PAW, 480 eV, dipole correction) relaxed up to 6 Å on each side of the interface, and the same atoms of each slab alone, for up to three pairs of endings. The values are those of the pair with the highest work of separation less the cost of its two cuts, which is the potential's less what the bare slabs gain in DFT. Band edges are those of the unstrained bulk crystals in HSE06, plus any spin–orbit shift from r²SCAN in VASP, lined up by the atoms' potentials in each slab's middle, and followed to the interface along any field there.", "check_against_measurements": {"summary": "The barriers were compared with published measurements on 249 pairs, whatever face was measured and with a pair's two barriers related by its measured gap, and were 0.45 eV off for electrons and 0.53 for holes (root mean square), with the largest misses on wide gaps. Their differences between two substrates under one metal beat predicting none, though for electrons only narrowly without the gaps of over 5 eV, but those between two metals on one substrate didn't: they were 0.44 eV off against 0.38, though 70% of those measured at 0.2 eV or more had the right sign. The works were compared with those of 62 pairs, mostly from liquid drops on ceramics or glass and then raised by 28% (the median by which the solid metals' calculated surface energies exceed their liquids' measured surface tensions), and were 0.76 J/m² too high on average, most of all on nitrides, SiC and diamond, and their differences were worse than predicting none (1.04 against 0.54 J/m²). The dipole is unchecked. Where two metals' barriers were calculated to differ by 0.65 eV or more, the measured difference was typically a third of that, so a ranking of metals is the calculation's, and may not hold in real contacts. The 25 electron barriers that were calculated at 0.6 eV or less, with 1.5 eV or more for holes, were 0.5 eV too low on average. About a fifth of the library was added after this comparison: most of its magnets, ordered alloys and semimetals, every crystal of over 24 atoms, and those with Pr, Nd or a noble gas. Eleven electron barriers with those metals, seven of them Cr's, were then 0.77 eV off, or 0.43 without Cr on BN, which was 2.2 eV too low. Three more were stopped unfinished.", "properties": {"electron barrier": {"bar": "missed, with an error in a change of substrate of 0.63 eV, against a bar of 0.40 and 1.31 for predicting no change", "least_change_taken_as_resolved": "0.65 eV"}, "hole barrier": {"bar": "missed, with an error in a change of substrate of 0.80 eV, against a bar of 0.40 and 1.71 for predicting no change", "least_change_taken_as_resolved": "0.8 eV"}}, "failed": {"a barrier's change between two metals on one substrate": "an error of 0.44 eV, against a bar of 0.40 and 0.38 for predicting no change", "work of separation": "an error in a change of 1.04 J/m², against a bar of 0.45 and 0.54 for predicting no change"}}, "known_limit": "Against measurements of liquid metals on crystals with a gap, this method's works of separation did worse than predicting no change. They are those of ideal, clean faces, and can be many times the measured ones, above all on diamond, SiC and nitrides.", "warnings": ["Nothing tests how far the two crystals would react in time, or whether this interface could be grown. Other faces, endings or oxygen contents can give very different values."], "caution": "Some of these results are doubtful; see the notes after them.", "substrate": {"formula": "ThOTe", "space_group": "P4/nmm", "lattice_lengths_A": [4.131, 4.131, 7.666], "face": "(001)", "cells_in_the_ending": 1, "outer_planes_before_relaxing": "Te, Th at 1.5 Å, O₂ at 2.8 Å", "on_the_relaxed_bare_face": "each element's outermost atom lies at a depth of 0.0 Å for Te, 1.6 Å for Th and 2.9 Å for O", "hse06_gap_eV": 0.54, "r2scan_rvv10_gap_without_spin_orbit_coupling_eV": 0.61, "spin_orbit_coupling_included": true, "bare_ionisation_energy_eV": 5.44, "bare_electron_affinity_eV": 4.9}, "film": {"formula": "NbRu", "space_group": "P4/mmm", "lattice_lengths_A": [3.039, 3.039, 3.399], "face": "(111)", "cells_in_the_ending": 1, "outer_planes_before_relaxing": "Ru, Nb at 0.9 Å, Ru at 1.8 Å, Nb at 2.7 Å", "on_the_relaxed_bare_face": "each element's outermost atom lies at a depth of 0.0 Å for Ru and 0.5 Å for Nb", "note": "The lattice lengths are the unstrained crystal's, and the bare levels the strained film's.", "bare_work_function_eV": 4.4}, "fit": "2 cells of NbRu(111) on 2 of ThOTe(001), with [1-10] along [100], in 34.1 Å² and 64 atoms; the film is strained by +2.7% and −3.9% in the plane and +1.3% along its normal", "values": {"electron_barrier_eV": -0.14, "hole_barrier_eV": 0.68, "work_of_separation_J_per_m2": 1.86, "shortest_distance_across_A": 2.59, "interface_dipole_eV": -0.36}, "standard_errors": {"electron_barrier_eV": 0.2, "hole_barrier_eV": 0.2, "interface_dipole_eV": 0.2}, "definitions": {"electron_barrier_eV": "The substrate's conduction edge less the Fermi level.", "hole_barrier_eV": "The Fermi level less the substrate's valence edge.", "work_of_separation_J_per_m2": "The energy to part the interface into two relaxed slabs, with the film still strained.", "shortest_distance_across_A": "The shortest distance between an atom of the substrate and one of the film.", "interface_dipole_eV": "How far joining raises the film's levels against the substrate's, from where a common vacuum level puts them.", "standard_errors": "Rough allowances for tied endings, a field in a slab, charge in r²SCAN's bands or a semimetal's gap on the k-mesh. They aren't statistical, and leave out the method's own error."}, "search": ["the learned potential PET-MAD, with D3's dispersion, relaxed 32 placings of 2 pairs of endings, and has a work of separation of 2.04 J/m² for this one", "ThOTe ends, before relaxing and in one cell of its face, in Te, Th at 1.5 Å, O₂ at 2.8 Å", "NbRu ends, before relaxing and in one cell of its face, in Ru, Nb at 0.9 Å, Ru at 1.8 Å, Nb at 2.7 Å"], "other_endings": ["in the same DFT with NbRu ending in Nb, Ru at 0.9 Å, Nb at 1.8 Å, Ru at 2.7 Å, which ranks 0.67 J/m² behind: electron barrier −0.25 eV, hole barrier 0.79 eV, dipole −1.36 eV and work of separation 1.23 J/m², with a bare work function of 3.30 eV for NbRu and Ru–Te nearest across (its joined cell's furthest atom, of Ru, moved 0.37 Å; less sure, for charge in r²SCAN's own bands and a negative barrier)"], "bonding": "shortest distance across 2.59 Å (Ru–Te, the film's atom first); contacts within 1.17 times their covalent radii and 0.7 Å of both atoms' shortest: Ru–Te 14.7 per nm² at 2.59–3.12 Å, Nb–Te 11.7 per nm² at 2.77–3.39 Å, Ru–Th 2.9 per nm² at 3.26 Å", "structure": {"cell_A": [[4.131, 0.0, 0.0], [0.0, 8.261, 0.0], [0.0, 0.0, 48.0]], "symbols": "Te Th O O Th Te Te Th O O Th Te Te Th O O Th Te Te Th O O Th Te Te Th O O Th Te Te Th O O Th Te Nb Ru Nb Ru Nb Ru Nb Ru Nb Ru Nb Ru Nb Ru Nb Ru Nb Ru Nb Ru Nb Ru Nb Ru Nb Ru Nb Ru", "substrate_atoms": 36, "positions_from_the_learned_potential_A": [[2.06, 0.0, 7.01], [4.13, 2.06, 8.57], [4.13, 8.26, 9.81], [2.06, 2.07, 9.81], [2.06, 0.0, 11.08], [0.0, 2.07, 12.54], [2.07, 0.0, 14.67], [0.0, 2.07, 16.16], [0.0, 0.0, 17.44], [2.07, 2.07, 17.44], [2.07, 0.0, 18.72], [0.0, 2.07, 20.21], [2.07, 0.0, 22.34], [4.13, 2.06, 23.71], [0.0, 0.04, 25.11], [2.07, 2.05, 25.11], [2.06, 0.02, 26.27], [4.13, 2.12, 28.07], [2.06, 4.13, 7.01], [4.13, 6.2, 8.57], [4.13, 4.13, 9.81], [2.06, 6.2, 9.81], [2.06, 4.13, 11.08], [0.0, 6.2, 12.54], [2.07, 4.13, 14.67], [0.0, 6.2, 16.16], [0.0, 4.13, 17.44], [2.07, 6.2, 17.44], [2.07, 4.13, 18.72], [0.0, 6.2, 20.21], [2.07, 4.13, 22.34], [4.13, 6.2, 23.76], [0.0, 4.08, 25.07], [2.07, 6.22, 25.03], [2.07, 4.11, 26.24], [0.01, 6.16, 27.57], [2.05, 1.29, 40.99], [2.05, 4.11, 40.19], [4.11, 2.72, 39.51], [4.11, 5.44, 38.48], [2.05, 3.94, 37.53], [4.11, 2.53, 36.65], [4.11, 5.21, 35.69], [2.05, 3.74, 34.77], [4.12, 2.26, 33.9], [4.12, 4.91, 32.84], [2.05, 3.6, 32.02], [4.12, 2.17, 31.26], [4.12, 4.87, 30.03], [2.06, 3.35, 29.47], [4.12, 5.42, 40.99], [4.11, 8.24, 40.19], [2.05, 6.85, 39.51], [2.05, 1.31, 38.48], [4.11, 8.07, 37.53], [2.05, 6.66, 36.65], [2.05, 1.08, 35.69], [4.11, 7.87, 34.77], [2.05, 6.38, 33.89], [2.05, 0.76, 32.87], [4.12, 7.62, 32.03], [2.05, 6.26, 31.12], [2.06, 0.84, 30.15], [4.12, 7.91, 29.47]], "relaxed_positions_A": [[2.06, 0.0, 7.01], [4.13, 2.06, 8.57], [4.13, 8.26, 9.81], [2.06, 2.07, 9.81], [2.06, 0.0, 11.08], [0.0, 2.07, 12.54], [2.07, 0.0, 14.67], [0.0, 2.07, 16.16], [0.0, 0.0, 17.44], [2.07, 2.07, 17.44], [2.07, 0.0, 18.72], [0.0, 2.07, 20.21], [2.07, 0.0, 22.34], [4.13, 2.06, 23.79], [-0.0, 0.07, 25.15], [2.07, 2.05, 25.13], [2.07, 0.03, 26.39], [4.13, 2.1, 28.18], [2.06, 4.13, 7.01], [4.13, 6.2, 8.57], [4.13, 4.13, 9.81], [2.06, 6.2, 9.81], [2.06, 4.13, 11.08], [0.0, 6.2, 12.54], [2.07, 4.13, 14.67], [0.0, 6.2, 16.16], [0.0, 4.13, 17.44], [2.07, 6.2, 17.44], [2.07, 4.13, 18.72], [0.0, 6.2, 20.21], [2.07, 4.13, 22.34], [4.13, 6.2, 23.83], [-0.0, 4.06, 25.12], [2.07, 6.22, 25.02], [2.06, 4.08, 26.36], [0.0, 6.16, 27.59], [2.06, 1.4, 41.04], [2.06, 4.22, 40.24], [4.12, 2.83, 39.57], [4.12, 5.55, 38.53], [2.06, 4.05, 37.58], [4.12, 2.64, 36.7], [4.12, 5.32, 35.74], [2.06, 3.85, 34.82], [4.12, 2.28, 33.93], [4.12, 4.9, 32.88], [2.06, 3.6, 32.11], [4.12, 2.15, 31.3], [4.13, 4.91, 30.07], [2.06, 3.4, 29.55], [4.13, 5.53, 41.04], [4.12, 8.35, 40.24], [2.06, 6.96, 39.57], [2.06, 1.42, 38.53], [4.12, 8.18, 37.58], [2.06, 6.77, 36.7], [2.06, 1.19, 35.74], [4.12, 7.98, 34.82], [2.06, 6.41, 33.93], [2.06, 0.8, 32.94], [4.12, 7.6, 32.12], [2.06, 6.27, 31.17], [2.06, 0.83, 30.26], [4.12, 7.9, 29.5]], "largest_force_eV_per_A": 0.051}, "notes_on_the_results": {"warnings": ["The Fermi level has reached r²SCAN's own conduction band, whose carriers hold it back, so the barriers are less sure. The edges are read just behind the relaxed atoms.", "A negative barrier's size isn't reliable, since the edges were corrected after the charge had settled, and the k-mesh misses the band's extremum. It means that there is little or no barrier, and that the other is about the gap."]}, "run_times": ["structure search with the learned potential PET-MAD and D3 (64 atoms): 129 s on 16 vCPUs (AMD EPYC).", "r²SCAN+rVV10 potentials and edges of a bulk crystal in our DFT code (6 atoms): 5 s on 16 vCPUs (AMD EPYC).", "HSE06 band edges of a bulk crystal in our DFT code (6 atoms): 14 s on 16 vCPUs (AMD EPYC).", "r²SCAN+rVV10 relaxation of a slab in our DFT code, 5 runs (28 to 64 atoms): 38 to 377 s each on 16 vCPUs (AMD EPYC, Intel Xeon).", "r²SCAN+rVV10 single point of a slab in our DFT code, 5 runs (28 to 64 atoms): 24 to 168 s each on 16 vCPUs (AMD EPYC, Intel Xeon)."]}